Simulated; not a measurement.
{"formula": "MnRu4Al3", "space_group": "P4/mmm", "property": "Bader charges", "method": {"name": "r²SCAN, with Bader's analysis of the density", "program": "our DFT code", "known_error": "In our tests on over 100 crystals, our DFT code's and VASP's mean charges of an element differed by 0.01 e in the median, and by about 0.3 e at most, in perchlorates, where our DFT code's match a calculation with all the electrons."}, "notes": ["Sites are numbered by element in the order of the structure's list, and are given only where an element's atoms differ by 0.05 e or more.", "A Bader charge is not an oxidation state: in a salt it's usually smaller, and in an alloy it also counts how the atoms share the space.", "Our own script averages the atoms' charges, and gives any maximum of the density on a bond between two like atoms of a non-metal or metalloid to those atoms.", "Electrons between the atoms, as in an electride, count as an atom's unless the density has a maximum there.", "The remaining notes are on the crystal's structure and ground state.", "r²SCAN can give a metal moments that are too large, or that the real one lacks, and can choose the wrong order."], "values": {"mean_charges_e": {"Mn": 0.73, "Ru": -1.71, "Al": 2.04}, "charges_of_unlike_sites_e": {"Al1": 2.0, "Al2": 2.05, "Al3": 2.07}, "mean_basin_volumes_Å3": {"Mn": 9.8, "Ru": 20.2, "Al": 5.0}}, "structure": {"cell": {"a": 4.207, "c": 5.962}, "sites": [["Mn", "1a", 0, 0, 0], ["Ru", "4i", 0, 0.5, 0.2486], ["Al", "1b", 0, 0, 0.5], ["Al", "1c", 0.5, 0.5, 0], ["Al", "1d", 0.5, 0.5, 0.5]], "relaxed_in": "r²SCAN", "starting_structure": "a guess, made by putting other elements into another crystal's structure, and relaxing or resizing it with learned potentials"}, "ground_state": {"method": "r²SCAN", "program": "our DFT code", "energy_above_hull_meV_per_atom": 0, "magnetic_order": "antiferromagnetic"}, "run_times": {"this_property": ["Our DFT code, r²SCAN single point with Bader charges (16 atoms, 420 k-points, spin-polarised): 30 s on 16 vCPUs (AMD EPYC)."]}}